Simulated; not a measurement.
{"formula": "Fr2NaCdF6", "space_group": "Fm-3m", "property": "Bader charges", "method": {"name": "r²SCAN, with Bader's analysis of the density", "program": "our DFT code", "known_error": "In our tests on over 100 crystals, our DFT code's and VASP's mean charges of an element differed by 0.01 e in the median, and by about 0.3 e at most, in perchlorates, where our DFT code's match a calculation with all the electrons."}, "notes": ["A Bader charge is not an oxidation state: in a salt it's usually smaller, and in an alloy it also counts how the atoms share the space.", "Our own script averages the atoms' charges, and gives any maximum of the density on a bond between two like atoms of a non-metal or metalloid to those atoms.", "Electrons between the atoms, as in an electride, count as an atom's unless the density has a maximum there.", "The values leave out spin–orbit coupling.", "The remaining notes are on the crystal's structure and ground state.", "Nearly all the compounds of Fr from which the hull is built are copies of like elements' compounds, so a missing competing phase is likelier than usual.", "Without a U, r²SCAN can turn an insulating oxide or halide with moments into a metal.", "r²SCAN can give a metal moments that are too large, or that the real one lacks, and can choose the wrong order."], "caution": "The crystal's structure or ground state is in some doubt; see the notes after the results.", "values": {"mean_charges_e": {"Fr": 0.94, "Na": 0.91, "Cd": 1.61, "F": -0.73}, "mean_basin_volumes_Å3": {"Fr": 35.1, "Na": 8.6, "Cd": 12.7, "F": 15.5}}, "structure": {"cell": {"a": 9.04}, "sites": [["Fr", "8c", 0.25, 0.25, 0.25], ["Na", "4a", 0, 0, 0], ["Cd", "4b", 0.5, 0.5, 0.5], ["F", "24e", 0.2613, 0, 0]], "relaxed_in": "r²SCAN", "starting_structure": "a guess, made by putting other elements into another crystal's structure, with its cell estimated from like compounds, by learned potentials and a fit to DFT's volumes"}, "ground_state": {"method": "r²SCAN", "program": "our DFT code", "energy_above_hull_meV_per_atom": 9, "magnetic_order": "ferromagnetic"}, "notes_on_the_results": {"notes": ["The remaining notes are on the crystal's structure and ground state.", "The Cd ions lie on a symmetry axis and, by a rough count from the net moment, may have their d level partly filled. Uniform strains that split it led to no clearly lower state, but no run started from a Jahn–Teller distortion that alternates from ion to ion. So r²SCAN could have missed a gap that needs such a distortion, or an order of the orbitals or charges."]}, "run_times": {"this_property": ["Our DFT code, r²SCAN single point with Bader charges (10 atoms, 8×8×8 k-mesh, spin-polarised): 52 s on 4 vCPUs (Intel Xeon)."]}}